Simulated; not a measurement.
{"series": "Adsorption of single atoms on β-Si₃N₄(0001) with 6.0 F and 6.0 NH per nm²", "what_changes": "the element", "about": "These values are gathered from the members' own records, and the series may have further members that aren't given here. A pair of members is compared in the methods that have both. The methods disagree on it if two put it in opposite orders, each by more than any stated margin, and it's otherwise too close to tell if one is within that margin. Signs are counted likewise. A percentage is null where the mean size is within the margin. Agreement between methods doesn't show that they're right.", "quantities": [{"quantity": "adsorption energy, in eV", "methods_and_checks": ["Plane-wave PAW DFT, with one adsorbate in a periodic slab's cell. A learned potential proposed the poses, r²SCAN+rVV10 relaxed the best, and the other functionals took its lowest structure, which they relaxed again on metals and left as it was elsewhere, so another form may be lower in them. Each value is for the lowest structure found in which the adsorbate stays whole, counted from the clean slab and the free adsorbate, and is negative for binding. A member that reacted in every start, or in effect in its lowest structure, is missing. Reactions weren't searched for and no barrier was calculated, so a member with no remark on a lower product may be only metastable too. Members can also differ in their cell, as each one's coverage shows, and unlike surfaces in their slab's thickness and in how fully they're ended."], "members": [{"member": "H", "note": "0.7 per nm²; no bond to the surface; its class is unchecked against measurements", "r²SCAN+rVV10": -0.1, "rev-vdW-DF2": -0.09, "RPBE-D3": -0.07, "HSE06-D3": -0.04, "ωB97M-V": 0.04}, {"member": "N", "note": "0.7 per nm²; N bonded to the surface's Si at 1.70 Å, with 1 Si–N bond of the slab opened; its class is unchecked against measurements", "r²SCAN+rVV10": -1.31, "rev-vdW-DF2": -1.68, "RPBE-D3": -1.48, "HSE06-D3": -1.38, "ωB97M-V": -1.23}, {"member": "O", "note": "0.7 per nm²; O bonded to the surface's Si at 1.64 Å, with 1 Si–N bond of the slab opened, reaching below the outermost atoms; its class is unchecked against measurements", "r²SCAN+rVV10": -2.44, "rev-vdW-DF2": -2.75, "RPBE-D3": -2.34, "HSE06-D3": -2.28, "ωB97M-V": -2.39}, {"member": "Cl", "note": "0.7 per nm²; hydrogen-bonded; on a denser k-mesh than usual; this state may have a partly filled band, so its energy may depend more than usual on the coverage; its class is unchecked against measurements; its own record has a doubt", "r²SCAN+rVV10": -0.45, "rev-vdW-DF2": -0.63, "RPBE-D3": -0.52}], "agreement": {"margin": 0.05, "all methods": {"on_each_member's_sign": {"agree": 3, "disagree": 0, "too_close_to_tell": 1}, "on_each_pair's_order": {"agree": 6, "disagree": 0}}, "rev-vdW-DF2 against r²SCAN+rVV10": {"on_each_member's_sign": {"agree": 4, "disagree": 0}, "on_each_pair's_order": {"agree": 6, "disagree": 0}, "mean_difference": -0.212, "mean_absolute_difference_as_percent_of_the_mean_size": 20.2, "mean_absolute_difference_in_changes_between_members_as_percent_of_their_mean_size": 16.1}, "RPBE-D3 against r²SCAN+rVV10": {"on_each_member's_sign": {"agree": 4, "disagree": 0}, "on_each_pair's_order": {"agree": 6, "disagree": 0}, "mean_difference": -0.0275, "mean_absolute_difference_as_percent_of_the_mean_size": 8.6, "mean_absolute_difference_in_changes_between_members_as_percent_of_their_mean_size": 11.5}, "HSE06-D3 against r²SCAN+rVV10": {"on_each_member's_sign": {"agree": 2, "disagree": 0, "too_close_to_tell": 1}, "on_each_pair's_order": {"agree": 3, "disagree": 0}, "mean_difference": 0.05, "mean_absolute_difference_as_percent_of_the_mean_size": 7.5, "mean_absolute_difference_in_changes_between_members_as_percent_of_their_mean_size": 9.8}, "ωB97M-V against r²SCAN+rVV10": {"on_each_member's_sign": {"agree": 2, "disagree": 0, "too_close_to_tell": 1}, "on_each_pair's_order": {"agree": 3, "disagree": 0}, "mean_difference": 0.09, "mean_absolute_difference_as_percent_of_the_mean_size": 7.0, "mean_absolute_difference_in_changes_between_members_as_percent_of_their_mean_size": 3.8}}}]}